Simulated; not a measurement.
{"material": "Pnma YAlO₃(001) on Ia-3 Dy₂O₃(110)", "family": "junctions of semiconductors and insulators", "design": {"substrate": "Dy2O3", "film": "YAlO3", "fit": 1}, "method": "One abrupt interface between two stoichiometric slabs in vacuum, at 0 K, with the film strained to the substrate. Indices are on the axes of each space group's standard setting. Each crystal was relaxed beforehand in r²SCAN+rVV10 in VASP. The learned potential PET-MAD ranked its faces and endings, and with D3 chose the arrangement, and but for magnetic metals and some other magnets set the film's thinning and inner displacements and each slab's far face, which DFT holds as they are. r²SCAN+rVV10 in our DFT code (PAW, 480 eV, dipole correction) relaxed up to 6 Å on each side of the interface, and the same atoms of each slab alone, for up to three pairs of endings. The values are those of the pair with the highest work of separation less the cost of its two cuts, which is the potential's less what the bare slabs gain in DFT. That pair's bare film is then compared, by its shape, with a table, made once beforehand, of the substrates that this library's calculations relaxed for the same cut of its face. Here the most like of them lies clearly above the lowest in a cell that tiles this one, of those with no more paired anions. So the film is also started from that lowest slab, strained to fit, and relaxed and run in the same way as the search's. It ends 0.14 J/m² lower, so the work of separation, the film's bare levels and the dipole are that film's. The field that carries the film's band edges to the interface in the joined cell is still fitted with the search's own film. Band edges are those of the unstrained bulk crystals in HSE06, plus any spin–orbit shift, lined up by the atoms' potentials in each slab's middle, and followed to the interface along any field there. The spin–orbit shifts of Dy₂O₃ and YAlO₃ are from r²SCAN in VASP.", "check_against_measurements": {"summary": "The valence offsets were compared with published measurements on 103 pairs, whatever face was measured, and the conduction offsets on 40, many of them derived from measured gaps. They were 0.91 and 0.93 eV off (root mean square). Half of the valence offsets were within 0.38 eV, but 19 missed by over 1 eV, and the worst by 3.9 eV. Sorted afterwards, those with a face that is said to be made neutral by a partly filled plane, or with a warning of a field, did no better than predicting no change, and those with a gap of over 6 eV were about 1.2 eV off. The work and the dipole are unchecked. About a fifth of the library was added after this comparison: most of its magnets, ordered alloys and semimetals, every crystal of over 24 atoms, and those with Pr, Nd or a noble gas.", "properties": {"valence offset": {"bar": "missed, with a mean error in a change of 0.92 eV, against a bar of 0.35 and 1.76 for predicting no change", "least_change_taken_as_resolved": "0.95 eV"}, "conduction offset": {"bar": "missed, with a mean error in a change of 0.70 eV, against a bar of 0.35 and 1.42 for predicting no change", "least_change_taken_as_resolved": "0.95 eV"}}}, "known_limit": "Where our DFT code holds a lanthanide's 4f shell in the core, it uses pslibrary's PAW files with an added f projector. That projector was set by agreement with VASP, so a repeat in VASP isn't wholly independent.", "warnings": ["The 4f electrons of Dy are held in the core, as for a trivalent atom, by pslibrary's PAW files with an added f projector that was set by agreement with VASP.", "Only those faces of Dy₂O₃ that have small cells were tried, so it may have one of lower energy.", "Nothing tests how far the two crystals would react in time, or whether this interface could be grown. Other faces, endings or oxygen contents can give very different values."], "caution": "Some of these results are doubtful; see the notes after them.", "substrate": {"formula": "Dy2O3", "space_group": "Ia-3", "lattice_lengths_A": null, "face": "(110)", "cells_in_the_ending": 1, "outer_planes_before_relaxing": "Dy₃O₃, DyO₃ at 0.4 Å, DyO₃ at 1.9 Å, Dy₃O₂ at 2.2 Å", "on_the_relaxed_bare_face": "each element's outermost atom lies at a depth of 0.0 Å for O and 0.0 Å for Dy", "hse06_gap_eV": 5.49, "r2scan_rvv10_gap_without_spin_orbit_coupling_eV": 4.43, "spin_orbit_coupling_included": true, "bare_ionisation_energy_eV": 5.86, "bare_electron_affinity_eV": 0.37}, "film": {"formula": "YAlO3", "space_group": "Pnma", "lattice_lengths_A": [5.308, 7.359, 5.168], "face": "(001)", "cells_in_the_ending": 1, "outer_planes_before_relaxing": "O, O at 0.5 Å, O at 1.1 Å, Y₂Al₂ at 1.5 Å (the cut goes through a plane of O₂, and leaves it partly filled, with O)", "on_the_relaxed_bare_face": "each element's outermost atom lies at a depth of 0.0 Å for O, 0.7 Å for Y and 0.9 Å for Al", "note": "The lattice lengths are the unstrained crystal's, and the bare levels the strained film's.", "hse06_gap_eV": 7.35, "r2scan_rvv10_gap_without_spin_orbit_coupling_eV": 6.24, "spin_orbit_coupling_included": true, "bare_ionisation_energy_eV": 7.46, "bare_electron_affinity_eV": 0.11}, "fit": null, "values": {"valence_offset_eV": -0.24, "conduction_offset_eV": 1.62, "work_of_separation_J_per_m2": 2.04, "shortest_distance_across_A": 2.16, "interface_dipole_eV": 1.37, "alignment": "straddling (type I), with the lower conduction edge in Dy₂O₃ and the higher valence edge in Dy₂O₃"}, "standard_errors": {}, "definitions": {"valence_offset_eV": "The film's valence edge less the substrate's.", "conduction_offset_eV": "The film's conduction edge less the substrate's.", "work_of_separation_J_per_m2": "The energy to part the interface into two relaxed slabs, with the film still strained.", "shortest_distance_across_A": "The shortest distance between an atom of the substrate and one of the film.", "interface_dipole_eV": "How far joining raises the film's levels against the substrate's, from where a common vacuum level puts them."}, "search": ["the learned potential PET-MAD, with D3's dispersion, relaxed 96 placings of 4 pairs of endings, and has a work of separation of 2.20 J/m² for this one, against its own bare slabs", "Dy₂O₃ ends, before relaxing and in one cell of its face, in Dy₃O₃, DyO₃ at 0.4 Å, DyO₃ at 1.9 Å, Dy₃O₂ at 2.2 Å", "YAlO₃ ends, before relaxing and in one cell of its face, in O, O at 0.5 Å, O at 1.1 Å, Y₂Al₂ at 1.5 Å (the cut goes through a plane of O₂, and leaves it partly filled, with O)", "the potential has no spin, and was given Y in place of Dy"], "other_endings": ["with Dy₂O₃ ending in DyO₃, Dy₃O₂ at 0.4 Å, O at 0.6 Å, Dy₃O₃ at 2.1 Å and YAlO₃ ending in O₂, O at 0.6 Å, Y₂Al₂ at 1.1 Å, O at 1.5 Å, the search's own cells rank 0.13 J/m² behind in the same DFT, and that pair was taken no further", "with YAlO₃ ending in O₂, O at 0.6 Å, Y₂Al₂ at 1.1 Å, O at 1.5 Å, the search's own cells rank 0.21 J/m² behind in the same DFT, and that pair was taken no further"], "bonding": "shortest distance across 2.16 Å (O–Dy, the film's atom first); contacts within 1.17 times their covalent radii and 0.7 Å of both atoms' shortest: O–Dy 7.6 per nm² at 2.16–2.66 Å, Y–O 6.3 per nm² at 2.22–2.40 Å, Al–Dy 1.3 per nm² at 2.92 Å", "structure": {"cell_A": [[9.154, 0.0, 0.0], [-3.051, 8.63, 0.0], [0.0, 0.0, 50.4]], "symbols": "O Dy O O Dy Dy O O Dy O Dy O O O Dy Dy O O O Dy O Dy O O Dy Dy O O Dy O Dy O O O Dy Dy O O O Dy O Dy O O Dy Dy O O Dy O Dy O O O Dy Dy O O O Dy O Dy O O Dy Dy O O Dy O Dy O O O Dy Dy O O O Dy O Dy O O Dy Dy O O Dy O Dy O O O Dy Dy O O O Dy O O O Y Al Al Y O O O O O O Y Al Al Y O O O O O O Y Al Al Y O O O O O O Y Al Al Y O O O O O O Y Al Al Y O O O O O O Y Al Al Y O O O O O O Y Al Al Y O O O O O O Y Al Al Y O O O O O O Y Al Al Y O O O O O O Y Al Al Y O O O O O O Y Al Al Y O O O O O O Y Al Al Y O O O O O O Y Al Al Y O O O O O O Y Al Al Y O O O", "substrate_atoms": 100, "positions_from_the_learned_potential_A": [[0.85, 4.25, 6.93], [4.31, 0.21, 7.12], [3.82, 2.33, 7.0], [6.64, 5.92, 7.15], [1.54, 2.22, 7.3], [4.6, 6.52, 7.33], [2.44, 6.97, 7.19], [-0.66, 1.95, 7.5], [-1.24, 4.16, 7.48], [2.26, 0.02, 7.54], [1.72, 5.34, 8.65], [5.24, 7.82, 8.88], [5.24, 0.81, 8.95], [4.03, 5.22, 8.92], [4.4, 2.99, 9.04], [-1.71, 7.25, 8.96], [6.59, 3.38, 9.18], [2.08, 3.1, 9.22], [-0.47, 5.39, 9.18], [7.47, 1.25, 9.29], [-0.73, 8.53, 10.6], [4.37, 6.62, 10.72], [2.05, 6.43, 10.67], [-0.46, 2.31, 10.86], [-1.51, 4.32, 10.94], [1.52, 8.63, 10.95], [6.58, 6.33, 11.0], [4.05, 2.21, 11.16], [1.73, 2.02, 11.16], [6.84, 0.07, 11.26], [-1.33, 7.41, 12.56], [6.58, 3.23, 12.64], [4.05, 5.57, 12.65], [-0.47, 5.25, 12.72], [1.72, 5.67, 12.8], [7.82, 1.36, 12.8], [2.05, 3.46, 12.88], [0.85, 7.83, 12.96], [0.85, 0.8, 12.97], [4.38, 3.38, 13.04], [3.9, 8.62, 14.35], [7.43, 4.45, 14.43], [-2.32, 6.71, 14.44], [3.78, 1.84, 14.58], [4.58, 6.47, 14.67], [1.53, 2.16, 14.67], [-0.73, 2.48, 14.76], [2.32, 6.24, 14.9], [1.72, 8.49, 14.91], [5.25, 4.32, 14.99], [7.82, 0.94, 16.3], [2.2, 3.51, 16.37], [-0.85, 5.11, 16.38], [1.0, 0.86, 16.46], [-1.72, 7.27, 16.54], [4.38, 2.96, 16.54], [0.47, 7.7, 16.62], [5.11, 7.37, 16.69], [5.63, 1.09, 16.7], [1.33, 5.53, 16.78], [5.38, 4.23, 18.09], [1.33, 2.3, 18.17], [8.16, 2.11, 18.18], [2.58, 6.61, 18.32], [4.58, 0.0, 18.41], [-1.53, 4.32, 18.41], [3.53, 2.02, 18.5], [-2.05, 6.52, 18.64], [4.77, 6.33, 18.65], [0.73, 4.4, 18.73], [4.77, 3.1, 20.03], [0.47, 7.54, 20.12], [0.99, 1.26, 20.14], [5.63, 0.94, 20.2], [7.82, 1.36, 20.26], [1.72, 5.66, 20.28], [5.12, 7.78, 20.37], [6.96, 3.53, 20.46], [3.92, 5.12, 20.45], [-1.72, 7.69, 20.51], [0.86, 4.32, 21.86], [4.39, 0.13, 21.92], [3.75, 2.4, 21.9], [6.84, 6.16, 22.11], [1.52, 2.15, 22.17], [4.57, 6.47, 22.16], [2.33, 6.78, 22.22], [8.41, 1.91, 22.38], [-1.33, 4.17, 22.43], [2.2, 0.01, 22.5], [1.76, 5.26, 23.78], [5.2, 7.76, 23.97], [5.3, 0.81, 23.81], [4.05, 5.18, 23.92], [4.42, 2.95, 23.95], [-1.72, 7.27, 24.0], [6.64, 3.41, 24.2], [1.98, 3.04, 24.22], [-0.42, 5.35, 24.27], [7.38, 1.17, 24.14], [2.38, 0.72, 43.47], [0.46, 4.15, 43.4], [-0.32, 6.59, 42.86], [1.2, 2.33, 42.51], [4.67, 3.66, 42.43], [1.16, 5.48, 42.41], [7.48, 4.71, 42.56], [-0.07, 0.24, 42.26], [8.1, 2.66, 41.54], [5.64, 4.32, 41.1], [0.54, 4.83, 40.83], [-2.16, 6.61, 41.07], [1.41, 2.4, 40.29], [6.07, 2.49, 39.91], [2.91, 1.24, 39.83], [-0.15, 3.4, 39.84], [2.77, 4.27, 39.84], [7.46, 4.39, 39.38], [8.37, 1.94, 38.81], [1.73, 0.22, 38.71], [0.77, 4.08, 38.31], [3.29, 2.36, 38.37], [-0.21, 6.54, 37.69], [1.23, 2.11, 37.33], [4.44, 3.4, 37.26], [1.38, 5.56, 37.26], [-1.51, 4.69, 37.2], [-0.07, 0.26, 36.83], [8.1, 2.7, 36.2], [5.6, 4.47, 36.2], [0.48, 4.85, 35.75], [-2.03, 6.63, 35.75], [1.45, 2.42, 35.12], [6.11, 2.54, 34.76], [2.91, 1.24, 34.69], [-0.14, 3.4, 34.69], [2.76, 4.27, 34.62], [7.42, 4.38, 34.26], [8.4, 1.95, 33.62], [1.74, 0.17, 33.62], [0.77, 4.1, 33.18], [3.27, 2.33, 33.18], [-0.21, 6.54, 32.54], [1.23, 2.11, 32.18], [4.44, 3.4, 32.11], [1.38, 5.56, 32.11], [-1.51, 4.69, 32.04], [-0.07, 0.26, 31.68], [8.08, 2.71, 31.05], [5.6, 4.5, 31.09], [0.54, 4.81, 30.54], [-2.04, 6.64, 30.6], [1.35, 2.33, 29.95], [6.13, 2.65, 29.66], [2.91, 1.19, 29.47], [-0.17, 3.38, 29.42], [2.75, 4.19, 29.49], [7.49, 4.46, 29.09], [8.18, 1.79, 28.6], [1.85, 0.01, 28.44], [0.79, 3.96, 27.68], [3.2, 2.38, 28.16], [-0.12, 6.42, 27.28], [1.74, 2.24, 26.27], [4.39, 3.3, 27.2], [1.59, 5.51, 27.08], [-1.39, 4.37, 26.02], [-1.05, 8.58, 25.8], [-0.58, 2.13, 25.86], [6.63, 6.22, 25.82], [5.43, 5.03, 43.47], [3.51, 8.46, 43.4], [5.79, 2.27, 42.86], [4.25, 6.64, 42.51], [-1.43, 7.98, 42.43], [7.27, 1.17, 42.41], [4.43, 0.4, 42.56], [2.98, 4.55, 42.26], [1.99, 6.97, 41.54], [2.58, 0.0, 41.1], [6.64, 0.51, 40.83], [3.95, 2.3, 41.07], [4.47, 6.71, 40.29], [-0.03, 6.81, 39.91], [5.96, 5.55, 39.83], [2.9, 7.72, 39.84], [5.83, 8.59, 39.84], [4.41, 0.07, 39.38], [2.27, 6.25, 38.81], [4.78, 4.53, 38.71], [3.82, 8.4, 38.31], [6.34, 6.67, 38.37], [5.9, 2.23, 37.69], [4.28, 6.42, 37.33], [-1.67, 7.72, 37.26], [7.49, 1.24, 37.26], [4.59, 0.38, 37.2], [2.98, 4.58, 36.83], [2.0, 7.01, 36.2], [2.55, 0.16, 36.2], [6.58, 0.54, 35.75], [4.08, 2.32, 35.75], [4.5, 6.73, 35.12], [0.01, 6.85, 34.76], [5.96, 5.56, 34.69], [2.91, 7.72, 34.69], [5.81, 8.58, 34.62], [4.37, 0.07, 34.26], [2.29, 6.26, 33.62], [4.8, 4.49, 33.62], [3.82, 8.42, 33.18], [6.32, 6.64, 33.18], [5.9, 2.23, 32.54], [4.28, 6.42, 32.18], [-1.67, 7.72, 32.11], [7.49, 1.24, 32.11], [4.59, 0.38, 32.04], [2.98, 4.58, 31.68], [1.95, 7.02, 31.08], [2.57, 0.12, 31.0], [6.52, 0.53, 30.57], [4.06, 2.28, 30.62], [4.46, 6.83, 29.99], [0.0, 6.78, 29.55], [5.93, 5.61, 29.43], [2.85, 7.63, 29.64], [5.98, 8.6, 29.54], [4.5, 0.04, 28.88], [2.24, 6.23, 28.57], [4.83, 4.37, 28.64], [6.77, 0.05, 26.49], [6.12, 6.9, 28.1], [6.16, 2.78, 27.17], [4.38, 6.51, 25.77], [-1.63, 7.39, 27.06], [7.42, 1.56, 27.05], [1.34, 8.58, 26.45], [3.2, 4.55, 26.59], [1.99, 6.6, 25.66], [4.01, 2.06, 25.88]], "relaxed_positions_A": [[0.85, 4.25, 6.93], [4.31, 0.21, 7.12], [3.82, 2.33, 7.0], [6.64, 5.92, 7.15], [1.54, 2.22, 7.3], [4.6, 6.52, 7.33], [2.44, 6.97, 7.19], [-0.66, 1.95, 7.5], [-1.24, 4.16, 7.48], [2.26, 0.02, 7.54], [1.72, 5.34, 8.65], [5.24, 7.82, 8.88], [5.24, 0.81, 8.95], [4.03, 5.22, 8.92], [4.4, 2.99, 9.04], [-1.71, 7.25, 8.96], [6.59, 3.38, 9.18], [2.08, 3.1, 9.22], [-0.47, 5.39, 9.18], [7.47, 1.25, 9.29], [-0.73, 8.53, 10.6], [4.37, 6.62, 10.72], [2.05, 6.43, 10.67], [-0.46, 2.31, 10.86], [-1.51, 4.32, 10.94], [1.52, 8.63, 10.95], [6.58, 6.33, 11.0], [4.05, 2.21, 11.16], [1.73, 2.02, 11.16], [6.84, 0.07, 11.26], [-1.33, 7.41, 12.56], [6.58, 3.23, 12.64], [4.05, 5.57, 12.65], [-0.47, 5.25, 12.72], [1.72, 5.67, 12.8], [7.82, 1.36, 12.8], [2.05, 3.46, 12.88], [0.85, 7.83, 12.96], [0.85, 0.8, 12.97], [4.38, 3.38, 13.04], [3.9, 8.62, 14.35], [7.43, 4.45, 14.43], [-2.32, 6.71, 14.44], [3.78, 1.84, 14.58], [4.58, 6.47, 14.67], [1.53, 2.16, 14.67], [-0.73, 2.48, 14.76], [2.32, 6.24, 14.9], [1.72, 8.49, 14.91], [5.25, 4.32, 14.99], [7.82, 0.94, 16.3], [2.2, 3.51, 16.37], [-0.85, 5.11, 16.38], [1.0, 0.86, 16.46], [-1.72, 7.27, 16.54], [4.38, 2.96, 16.54], [0.47, 7.7, 16.62], [5.11, 7.37, 16.69], [5.63, 1.09, 16.7], [1.33, 5.53, 16.78], [5.38, 4.23, 18.09], [1.33, 2.3, 18.17], [8.16, 2.11, 18.18], [2.58, 6.61, 18.32], [4.58, 0.0, 18.41], [-1.53, 4.32, 18.41], [3.53, 2.02, 18.5], [-2.05, 6.52, 18.64], [4.77, 6.33, 18.65], [0.73, 4.4, 18.73], [4.78, 3.1, 20.03], [0.47, 7.53, 20.1], [0.99, 1.25, 20.12], [5.63, 0.94, 20.19], [7.82, 1.36, 20.26], [1.73, 5.67, 20.28], [5.12, 7.78, 20.35], [6.96, 3.52, 20.45], [3.91, 5.13, 20.44], [-1.72, 7.69, 20.51], [0.86, 4.32, 21.85], [4.38, 0.14, 21.9], [3.75, 2.4, 21.88], [6.85, 6.16, 22.08], [1.52, 2.16, 22.16], [4.57, 6.48, 22.16], [2.33, 6.78, 22.21], [8.42, 1.91, 22.36], [-1.32, 4.18, 22.44], [2.2, 0.01, 22.48], [1.77, 5.26, 23.77], [5.21, 7.76, 23.96], [5.32, 0.83, 23.74], [4.06, 5.19, 23.9], [4.42, 2.95, 23.94], [-1.72, 7.25, 23.99], [6.64, 3.41, 24.17], [1.99, 3.04, 24.19], [-0.41, 5.35, 24.25], [7.39, 1.17, 24.13], [2.37, 0.71, 43.44], [0.46, 4.14, 43.38], [-0.32, 6.58, 42.84], [1.19, 2.32, 42.49], [4.67, 3.66, 42.41], [1.16, 5.48, 42.38], [7.47, 4.71, 42.54], [-0.08, 0.23, 42.24], [8.09, 2.65, 41.52], [5.63, 4.31, 41.08], [0.54, 4.82, 40.81], [-2.16, 6.61, 41.05], [1.41, 2.39, 40.27], [6.06, 2.49, 39.88], [2.91, 1.23, 39.81], [-0.16, 3.4, 39.81], [2.77, 4.27, 39.82], [7.45, 4.38, 39.36], [8.36, 1.93, 38.79], [1.72, 0.21, 38.69], [0.77, 4.08, 38.29], [3.29, 2.35, 38.35], [-0.21, 6.54, 37.67], [1.23, 2.1, 37.31], [4.43, 3.39, 37.24], [1.38, 5.55, 37.24], [-1.52, 4.69, 37.17], [-0.08, 0.26, 36.81], [8.1, 2.69, 36.17], [5.6, 4.47, 36.18], [0.47, 4.85, 35.73], [-2.03, 6.63, 35.73], [1.44, 2.41, 35.1], [6.11, 2.53, 34.73], [2.9, 1.24, 34.67], [-0.15, 3.39, 34.67], [2.75, 4.26, 34.6], [7.41, 4.38, 34.23], [8.39, 1.94, 33.6], [1.74, 0.17, 33.6], [0.76, 4.1, 33.15], [3.26, 2.32, 33.15], [-0.21, 6.54, 32.52], [1.23, 2.1, 32.16], [4.43, 3.39, 32.09], [1.38, 5.55, 32.09], [-1.52, 4.69, 32.02], [-0.08, 0.26, 31.66], [8.07, 2.71, 31.02], [5.6, 4.49, 31.05], [0.54, 4.8, 30.51], [-2.04, 6.64, 30.57], [1.34, 2.32, 29.92], [6.13, 2.66, 29.63], [2.9, 1.18, 29.44], [-0.17, 3.38, 29.4], [2.75, 4.18, 29.48], [7.49, 4.47, 29.03], [8.18, 1.8, 28.56], [1.85, -0.0, 28.42], [0.79, 3.96, 27.63], [3.19, 2.37, 28.13], [-0.12, 6.42, 27.24], [1.74, 2.24, 26.25], [4.39, 3.3, 27.17], [1.6, 5.51, 27.05], [-1.37, 4.38, 26.05], [-1.08, 8.58, 25.77], [-0.58, 2.13, 25.83], [6.63, 6.21, 25.8], [5.42, 5.03, 43.44], [3.51, 8.46, 43.38], [5.78, 2.27, 42.84], [4.24, 6.64, 42.49], [-1.44, 7.97, 42.41], [7.26, 1.16, 42.38], [4.42, 0.39, 42.54], [2.98, 4.55, 42.24], [1.99, 6.96, 41.52], [2.58, -0.0, 41.08], [6.64, 0.51, 40.81], [3.94, 2.29, 41.05], [4.46, 6.71, 40.27], [-0.04, 6.8, 39.88], [5.96, 5.55, 39.81], [2.89, 7.71, 39.81], [5.82, 8.58, 39.82], [4.4, 0.07, 39.36], [2.26, 6.25, 38.79], [4.77, 4.53, 38.69], [3.82, 8.39, 38.29], [6.34, 6.67, 38.35], [5.89, 2.22, 37.67], [4.28, 6.42, 37.31], [-1.67, 7.71, 37.24], [7.48, 1.24, 37.24], [4.58, 0.37, 37.17], [2.97, 4.57, 36.81], [2.0, 7.01, 36.17], [2.54, 0.15, 36.18], [6.57, 0.53, 35.73], [4.07, 2.31, 35.73], [4.5, 6.73, 35.1], [0.01, 6.85, 34.73], [5.95, 5.55, 34.67], [2.9, 7.71, 34.67], [5.8, 8.58, 34.6], [4.36, 0.06, 34.23], [2.29, 6.26, 33.6], [4.79, 4.48, 33.6], [3.81, 8.41, 33.15], [6.32, 6.64, 33.15], [5.89, 2.22, 32.52], [4.28, 6.42, 32.16], [-1.67, 7.71, 32.09], [7.48, 1.24, 32.09], [4.58, 0.37, 32.02], [2.97, 4.57, 31.66], [1.94, 7.01, 31.05], [2.56, 0.12, 30.97], [6.52, 0.53, 30.54], [4.05, 2.28, 30.59], [4.46, 6.82, 29.97], [-0.01, 6.78, 29.53], [5.92, 5.61, 29.4], [2.84, 7.62, 29.62], [5.97, 8.6, 29.52], [4.5, 0.03, 28.85], [2.25, 6.23, 28.54], [4.83, 4.36, 28.6], [6.75, 0.05, 26.46], [6.1, 6.91, 28.07], [6.15, 2.78, 27.13], [4.38, 6.52, 25.76], [-1.64, 7.39, 27.04], [7.42, 1.56, 27.02], [1.32, 8.57, 26.48], [3.21, 4.55, 26.53], [1.98, 6.6, 25.63], [4.0, 2.04, 25.85]], "largest_force_eV_per_A": 0.028}, "notes_on_the_results": {"warnings": ["YAlO₃'s bare levels, and so the dipole, are those of its partly filled plane, and may be far from a real surface's. So may the line-up, where the crystals hardly bond.", "The joined cell has rearranged, moving an atom of O in YAlO₃ by 2.2 Å, and another search could end elsewhere.", "The crystals have begun to react or mix, and the values include that. These atoms have lost at least half of their shortest bonds to their own crystal, and are bonded to the other: 2 O of YAlO₃ (from Al to Dy).", "Alone, the slab of YAlO₃ has rearranged, moving an atom of O by 2.5 Å. Its bare levels are that slab's, and the work is measured against it.", "The joined cell is the search's own, and wasn't started again from the lower bare film, so it may not be the lowest. A lower one would have a higher work, and could have another line-up and dipole.", "The comparison with measurements had each search's own bare slabs and joined cell, so it doesn't test a work that is found this way."], "why_null": "Values of lattice_lengths_A and fit that aren't known to be sound are left out."}, "run_times": ["structure search with the learned potential PET-MAD and D3 (240 atoms): 1,252 s on 16 vCPUs (AMD EPYC).", "r²SCAN+rVV10 potentials and edges of a bulk crystal in our DFT code, 2 runs (20 to 40 atoms): 9 to 11 s each on 16 vCPUs (AMD EPYC).", "HSE06 band edges of a bulk crystal in our DFT code (40 atoms): 116 s on 60 vCPUs (AMD EPYC).", "HSE06 band edges of a bulk crystal in our DFT code (20 atoms): 8 s on 16 vCPUs (AMD EPYC).", "r²SCAN+rVV10 relaxation of a slab in our DFT code, 7 runs (100 to 240 atoms): 68 to 886 s each on 16 vCPUs (AMD EPYC, Intel Xeon).", "r²SCAN+rVV10 single point of a slab in our DFT code, 3 runs (240 atoms): 207 to 409 s each on 60 vCPUs (Intel Xeon).", "r²SCAN+rVV10 single point of a slab in our DFT code, 4 runs (100 to 140 atoms): 78 to 203 s each on 16 vCPUs (AMD EPYC, Intel Xeon).", "r²SCAN+rVV10 relaxation of the film that starts from the table's slab in our DFT code (140 atoms): 78 s on 16 vCPUs (Intel Xeon).", "r²SCAN+rVV10 single point of the film that starts from the table's slab in our DFT code (140 atoms): 201 s on 16 vCPUs (Intel Xeon).", "HSE06 band edges of Dy₂O₃, at listed points and over the zone, in our DFT code (40 atoms): 27 s on 16 vCPUs (AMD EPYC).", "HSE06 band edges of YAlO₃, at listed points and over the zone, in our DFT code (20 atoms): 14 s on 16 vCPUs (AMD EPYC)."]}